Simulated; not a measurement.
{"series": "Reactions with AlH3 in the gas: exchange of ligands, by its Al–H, at a precursor's hfac", "what_changes": "the precursor, which may be a fragment of one or the product of its earlier exchanges, and may never have been made", "about": "These values are gathered from the members' own records, and the series may have further members that aren't given here. A pair of members is compared in the methods that have both. The methods disagree on it if two put it in opposite orders, each by more than any stated margin, and it's otherwise too close to tell if one is within that margin. Signs are counted likewise. A percentage is null where the mean size is within the margin. Agreement between methods doesn't show that they're right.", "quantities": [{"quantity": "the reaction's enthalpy at 298 K, in kJ/mol", "methods_and_checks": ["Single points in def2-TZVPD in PySCF, on ωB97X-D3(BJ) structures (or in a few cases ωB97X-V's) that the learned potential OrbMol-v2 proposed, with harmonic thermal terms. Each is one reaction of free molecules in the gas, which was listed by rule, and the pair may react faster in another way. Against measurements on small molecules, ωB97M-V missed three of our five marks. Its reaction enthalpies are off by 7 kJ/mol on average (8%) in 27 cases with no transition metal, which passed, and by 20 (24%) in 14 with one, which missed. Its 16 rates of abstraction are off threefold on average, which passed. Its 12 other rates are off twentyfold, and their changes between like cases by 106%, which missed. The worst are its only two of transition metals: Ti(NMe2)4 with NH3 is ten million times too slow, for no known reason, and Fe(CO)4 with H2, which changes spin, 20,000 times too fast. Its 20 activation energies are off by 7 kJ/mol (42%), which missed. In that order CCSD(T), which lacks that Ti case, is off by 6%, 16%, elevenfold, eightfold and 21%. Four more cases have no calculated rate. Nearly all the rates are of silanes and germanes, and none is of Mo, W, Ru, Rh or Ir, nor of an exchange between centres, a silylation, an addition to an oxo or a transfer of O."], "members": [{"member": "Cu(hfac)(cod) + AlH3 → CuH(cod) + AlH2(hfac) (cod is 1,5-cyclooctadiene, C8H12) (hfac is hexafluoroacetylacetonate, C5HO2F6)", "note": "Its own record has doubts.", "ωB97M-V": -59.5, "PW6B95-D3(BJ)": -61.2, "PBE0-D3(BJ)": -56.9, "r²SCAN-D4": -53.0}, {"member": "Cu(hfac)(vtms) + AlH3 → CuH(vtms) + AlH2(hfac) (vtms is vinyltrimethylsilane, SiC5H12) (hfac is hexafluoroacetylacetonate, C5HO2F6)", "note": "Its own record has doubts.", "ωB97M-V": -67.4, "PW6B95-D3(BJ)": -67.8, "PBE0-D3(BJ)": -62.7, "r²SCAN-D4": -58.8}, {"member": "Ir(hfac)(CO)2 + AlH3 → IrH(CO)2 + AlH2(hfac) (hfac is hexafluoroacetylacetonate, C5HO2F6)", "note": "Its own record has doubts.", "ωB97M-V": -56.3, "PW6B95-D3(BJ)": -62.7, "PBE0-D3(BJ)": -58.1, "r²SCAN-D4": -57.4}, {"member": "Rh(hfac)(CO)2 + AlH3 → RhH(CO)2 + AlH2(hfac) (hfac is hexafluoroacetylacetonate, C5HO2F6)", "note": "Its own record has doubts.", "ωB97M-V": -84.8, "PW6B95-D3(BJ)": -88.6, "PBE0-D3(BJ)": -84.9, "r²SCAN-D4": -76.3}], "agreement": {"margin": 4.0, "all methods": {"on_each_member's_sign": {"agree": 4, "disagree": 0}, "on_each_pair's_order": {"agree": 4, "disagree": 0, "too_close_to_tell": 2}}, "PW6B95-D3(BJ) against ωB97M-V": {"on_each_member's_sign": {"agree": 4, "disagree": 0}, "on_each_pair's_order": {"agree": 5, "disagree": 0, "too_close_to_tell": 1}, "mean_difference": -3.07, "mean_absolute_difference_as_percent_of_the_mean_size": 4.6, "mean_absolute_difference_in_changes_between_members_as_percent_of_their_mean_size": 21.5}, "PBE0-D3(BJ) against ωB97M-V": {"on_each_member's_sign": {"agree": 4, "disagree": 0}, "on_each_pair's_order": {"agree": 5, "disagree": 0, "too_close_to_tell": 1}, "mean_difference": 1.35, "mean_absolute_difference_as_percent_of_the_mean_size": 3.4, "mean_absolute_difference_in_changes_between_members_as_percent_of_their_mean_size": 23.8}, "r²SCAN-D4 against ωB97M-V": {"on_each_member's_sign": {"agree": 4, "disagree": 0}, "on_each_pair's_order": {"agree": 4, "disagree": 0, "too_close_to_tell": 2}, "mean_difference": 5.63, "mean_absolute_difference_as_percent_of_the_mean_size": 9.2, "mean_absolute_difference_in_changes_between_members_as_percent_of_their_mean_size": 33.3}}}, {"quantity": "the enthalpy of the fastest path's highest saddle over the free reactants at 298 K, in kJ/mol", "methods_and_checks": ["Single points in def2-TZVPD in PySCF, on ωB97X-D3(BJ) structures (or in a few cases ωB97X-V's) that the learned potential OrbMol-v2 proposed, with harmonic thermal terms. Each is one reaction of free molecules in the gas, which was listed by rule, and the pair may react faster in another way. Against measurements on small molecules, ωB97M-V missed three of our five marks. Its reaction enthalpies are off by 7 kJ/mol on average (8%) in 27 cases with no transition metal, which passed, and by 20 (24%) in 14 with one, which missed. Its 16 rates of abstraction are off threefold on average, which passed. Its 12 other rates are off twentyfold, and their changes between like cases by 106%, which missed. The worst are its only two of transition metals: Ti(NMe2)4 with NH3 is ten million times too slow, for no known reason, and Fe(CO)4 with H2, which changes spin, 20,000 times too fast. Its 20 activation energies are off by 7 kJ/mol (42%), which missed. In that order CCSD(T), which lacks that Ti case, is off by 6%, 16%, elevenfold, eightfold and 21%. Four more cases have no calculated rate. Nearly all the rates are of silanes and germanes, and none is of Mo, W, Ru, Rh or Ir, nor of an exchange between centres, a silylation, an addition to an oxo or a transfer of O."], "members": [{"member": "Cu(hfac)(cod) + AlH3 → CuH(cod) + AlH2(hfac) (cod is 1,5-cyclooctadiene, C8H12) (hfac is hexafluoroacetylacetonate, C5HO2F6)", "note": "Its own record has doubts.", "ωB97M-V": -125.0, "PW6B95-D3(BJ)": -131.3, "PBE0-D3(BJ)": -126.7, "r²SCAN-D4": -119.0}, {"member": "Cu(hfac)(vtms) + AlH3 → CuH(vtms) + AlH2(hfac) (vtms is vinyltrimethylsilane, SiC5H12) (hfac is hexafluoroacetylacetonate, C5HO2F6)", "note": "Its own record has doubts.", "ωB97M-V": -135.0, "PW6B95-D3(BJ)": -143.4, "PBE0-D3(BJ)": -138.9, "r²SCAN-D4": -138.9}, {"member": "Ir(hfac)(CO)2 + AlH3 → IrH(CO)2 + AlH2(hfac) (hfac is hexafluoroacetylacetonate, C5HO2F6)", "note": "Its own record has doubts.", "ωB97M-V": -26.8, "PW6B95-D3(BJ)": -27.7, "PBE0-D3(BJ)": -26.3, "r²SCAN-D4": -27.7}, {"member": "Rh(hfac)(CO)2 + AlH3 → RhH(CO)2 + AlH2(hfac) (hfac is hexafluoroacetylacetonate, C5HO2F6)", "note": "Its own record has doubts.", "ωB97M-V": -120.0, "PW6B95-D3(BJ)": -125.5, "PBE0-D3(BJ)": -122.1, "r²SCAN-D4": -122.8}], "agreement": {"margin": 4.0, "all methods": {"on_each_member's_sign": {"agree": 4, "disagree": 0}, "on_each_pair's_order": {"agree": 5, "disagree": 0, "too_close_to_tell": 1}}, "PW6B95-D3(BJ) against ωB97M-V": {"on_each_member's_sign": {"agree": 4, "disagree": 0}, "on_each_pair's_order": {"agree": 6, "disagree": 0}, "mean_difference": -5.28, "mean_absolute_difference_as_percent_of_the_mean_size": 5.2, "mean_absolute_difference_in_changes_between_members_as_percent_of_their_mean_size": 7.1}, "PBE0-D3(BJ) against ωB97M-V": {"on_each_member's_sign": {"agree": 4, "disagree": 0}, "on_each_pair's_order": {"agree": 6, "disagree": 0}, "mean_difference": -1.8, "mean_absolute_difference_as_percent_of_the_mean_size": 2.0, "mean_absolute_difference_in_changes_between_members_as_percent_of_their_mean_size": 4.1}, "r²SCAN-D4 against ωB97M-V": {"on_each_member's_sign": {"agree": 4, "disagree": 0}, "on_each_pair's_order": {"agree": 5, "disagree": 0, "too_close_to_tell": 1}, "mean_difference": -0.4, "mean_absolute_difference_as_percent_of_the_mean_size": 3.3, "mean_absolute_difference_in_changes_between_members_as_percent_of_their_mean_size": 9.6}}}]}